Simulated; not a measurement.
{"formula": "Ag3GeP7", "space_group": "P2_1/m", "property": "elastic stiffness", "method": {"name": "r²SCAN, from the stresses under strains of about 1% with the atoms relaxed, at 0 K", "program": "dft", "known_error": "In our tests of r²SCAN on semiconductors and insulators without moments, the bulk modulus was typically 6% from the measured one (167 crystals), and the shear modulus 4%, mostly too high (57). The strained cells have tetrahedra with Blöchl's correction."}, "notes": ["The constants are the independent ones, in Voigt's notation, with x along a and y in the plane of a and b.", "The first three moduli are a polycrystal's, as Hill's means of Reuss's and Voigt's bounds, and they give the sound speeds and the Debye temperature. The hydrostatic bulk modulus is a single crystal's, in the limit of zero pressure. The minimum conductivity is Cahill's estimate of what vibrations alone would carry in the same solid fully disordered, at high temperature, and isn't the crystal's.", "An elastically stable crystal can still have unstable vibrations."], "caution": "The crystal's structure or ground state is in some doubt; see the notes after the results.", "values": {"bulk_modulus_GPa": 75.7, "shear_modulus_GPa": 37.2, "young_modulus_GPa": 95.8, "poisson_ratio": 0.29, "elastically_stable": true, "elastic_constants_GPa": {"C11": 144, "C12": 52.5, "C13": 39.7, "C22": 142, "C23": 32.3, "C33": 147, "C44": 29.0, "C55": 24.7, "C66": 48.6, "C15": 13.4, "C25": -11.3, "C35": 4.1, "C46": -11.1}, "density_g_per_cm3": 4.82, "hydrostatic_bulk_modulus_GPa": 75.6, "bulk_modulus_bounds_GPa": [75.6, 75.8], "shear_modulus_bounds_GPa": [33.2, 41.1], "universal_anisotropy_index": 1.2, "bulk_over_shear_modulus": 2.04, "young_moduli_along_x_y_z_GPa": [108, 109, 133], "linear_compressibilities_along_x_y_z_per_TPa": [4.15, 4.35, 4.75], "longitudinal_sound_speed_km_per_s": 5.1, "transverse_sound_speed_km_per_s": 2.78, "mean_sound_speed_km_per_s": 3.1, "debye_temperature_K": 344, "minimum_lattice_thermal_conductivity_W_per_m_K": 0.83}, "structure": {"cell": {"a": 6.26, "b": 11.015, "c": 6.412, "beta": 107.21}, "sites": [["Ag", "2e", 0.0788, 0.25, 0.3205], ["Ag", "4f", 0.3053, 0.6101, 0.6877], ["Ge", "2e", 0.6939, 0.25, 0.9498], ["P", "2e", 0.2939, 0.25, 0.7308], ["P", "4f", 0.1701, 0.0814, 0.8396], ["P", "4f", 0.1969, 0.5993, 0.279], ["P", "4f", 0.2811, 0.0834, 0.1962]], "relaxed_in": "r²SCAN", "starting_structure": "a guess, made by putting other elements into another crystal's structure, and relaxing or resizing it with learned potentials"}, "ground_state": {"method": "r²SCAN", "program": "dft", "energy_above_hull_meV_per_atom": 0, "magnetic_order": "none"}, "notes_on_the_results": {"notes": ["The remaining notes are on the crystal's structure and ground state.", "In r²SCAN, a gap as narrow as this crystal's is often half the real one, or less."]}, "run_times": {"this_property": ["r²SCAN relaxation in a fixed cell for the elastic constants, 9 runs (22 atoms, 600 k-points): from 49 s (6 steps) to 2.4 min (5 steps) on 16 vCPUs (AMD EPYC), summing to 14 min.", "r²SCAN single point for the elastic constants (22 atoms, 600 k-points): 41 s on 16 vCPUs (AMD EPYC).", "Together these used 3.8 vCPU-hours."]}}